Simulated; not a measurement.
{"reaction": "Si(CH3)2(N(CH3)2)2 + Si(O)(OSiH3)2 → Si(CH3)2(N(CH3)2)(OSi(OSiH3)2(N(CH3)2))", "site": "Si(O)(OSiH3)2 stands for a silanone, which is an Si=O. The surface is silica.", "what": "Addition across Si=O. It breaks Si–N, and makes Si–O and Si–N.", "about": "In area-selective deposition, unwanted growth often starts at a few sites or flaws of the surface that should stay bare. This is one first reaction at such a site, of a precursor, a fragment of one, an inhibitor, a co-reactant or a by-product. The second reactant is a small molecule that stands for one site of a surface, and its other groups only cap the bonds that would go on into the solid. It's free in the gas, so it lacks the solid's stiffness, crowding and neighbouring sites, and a cap that bends round and binds can set a value or a trend. Each molecule is taken as a monomer, though some dimerise, as many of Al's do. The entropies and rates are those of two free molecules, so they don't give a chance of sticking to a surface. The reaction was listed by rule, so the same pair may react faster in another way, and its molecules may never have been made. A complex may be held by a cap, and needn't be the lowest. Formulas show which atoms were joined at the start, and no multiple bonds.", "method": {"program": "PySCF 2.15.1, in Gaussian basis sets with density fitting. Elements beyond Kr have scalar-relativistic core potentials, and lighter ones no relativity.", "search": "The learned potential OrbMol-v2 searched each molecule's shapes, conformers and spins. It sought the path from random guesses with the bonds half made, and by drawing the free molecules together, and followed each saddle down on both sides. Isomers of one complex are taken to interconvert freely.", "structures": "The lowest few forms of each molecule and the lowest path's saddles were relaxed in ωB97X-D3(BJ), in def2-TZVP with def2-SVP on C and H. So were that path's intermediates, and the reactants' complex and the deepest one where the potential binds them by over 34 kJ/mol, in one whole spin. That functional also gave the harmonic vibrations (by finite differences), the dipoles, the Mayer bond orders and the Hirshfeld charges, whose free atoms are spherical, spin-restricted Hartree–Fock ones.", "energies": "Single points on those structures in def2-TZVPD, with no counterpoise correction. ωB97M-V is the main method, and each molecule has the spin that is lowest in it. Open shells are unrestricted, and so is a singlet saddle, pair's complex or molecule with a partly filled d shell, where ωB97X-D3(BJ) finds that lower. Those states were tested for stability only in that functional, from which the others start. The d⁰ molecules of Cr, Ru and Os were tested too, unless a doubt says otherwise, but are taken as open shells only where all four functionals prefer that by 8 kJ/mol or more, since exact exchange favours it. Other singlet molecules are restricted and untested. r²SCAN has no exact exchange, and usually puts barriers too low. Spin–orbit coupling is left out, but for the levels of free O, OH and halogen atoms, which are from separate first-order PBE0 runs in our DFT code.", "thermal_terms": "Ideal gases at 1 bar, of rigid rotors with unscaled harmonic vibrations, each in one conformer. The entropy of modes under about 100 cm⁻¹ is damped by Grimme's formula. All the methods share these terms.", "rates": "Transition-state theory from the free reactants over each saddle, with Eckart's tunnelling. That is in series with their meeting, as hard spheres 5 Å across, and with the products' parting, by detailed balance with such a meeting (or for a single product, with its falling apart at kT/h). They're forward rates, in the limit of high pressure, with any complex in a steady state. An error of 10 kJ/mol changes one eightfold at 300 °C. The shared entropies' error can be tenfold too, and isn't in the spread."}, "known_errors": ["Against measurements on small molecules, ωB97M-V missed three of our five marks. Its reaction enthalpies are off by 7 kJ/mol on average (8%) in 27 cases with no transition metal, which passed, and by 20 (24%) in 14 with one, which missed. Its 16 rates of abstraction are off threefold on average, which passed. Its 12 other rates are off twentyfold, and their changes between like cases by 106%, which missed. The worst are its only two of transition metals: Ti(NMe2)4 with NH3 is ten million times too slow, for no known reason, and Fe(CO)4 with H2, which changes spin, 20,000 times too fast. Its 20 activation energies are off by 7 kJ/mol (42%), which missed. In that order CCSD(T), which lacks that Ti case, is off by 6%, 16%, elevenfold, eightfold and 21%. Four more cases have no calculated rate. Nearly all the rates are of silanes and germanes, and none is of Mo, W, Ru, Rh or Ir, nor of an exchange between centres, a silylation, an addition to an oxo or a transfer of O.", "In 47 random cases with a rate, most of them small, a separate search from other random starts gave one over ten times higher in 1 (2%), by 300,000 times, and over ten times lower in 2.", "DFT refines only the potential's lowest saddle for a stage, unless that fails. ", "No site's model was checked against a measurement on a surface. So a small difference between two sites may be chance."], "molecules": {"Si(CH3)2(N(CH3)2)2": {"spin": "singlet", "reacting_bonds": ["Si–N 1.73 Å, order 1.09"], "charges_e": ["Si +0.43"], "dipole_D": 0.1, "symmetry_number": 2}, "Si(O)(OSiH3)2": {"spin": "singlet", "dipole_D": 2.97, "symmetry_number": 2}, "Si(CH3)2(N(CH3)2)(OSi(OSiH3)2(N(CH3)2))": {"spin": "singlet", "reacting_bonds": ["Si–O 1.65 Å, order 1.07", "Si–N 1.70 Å, order 1.20"], "charges_e": ["Si +0.47", "Si +0.57"], "dipole_D": 2.36, "symmetry_number": 1}}, "the_parted_bond_in_the_product": "Si–N 3.99 Å, order 0.00", "reaction_enthalpy_at_298_K_kJ_mol": {"ωB97M-V": -341.0, "PW6B95-D3(BJ)": -339.4, "PBE0-D3(BJ)": -339.4, "r²SCAN-D4": -335.6, "range": "5.4 kJ/mol, 2% of their mean size", "signs": "agree"}, "of_which_zero_point_kJ_mol": 10.7, "reaction_entropy_at_298_K_J_mol_K": -208.1, "ωB97M-V_reaction_free_energy_at_1_bar_kJ_mol": {"100 °C": -263.3, "200 °C": -242.7, "300 °C": -222.4, "400 °C": -202.2}, "paths": [{"whole_spin": "singlet", "tries": 88, "path": "The lowest found. A lower one may exist.", "stages": [{"no_barrier": "On the potential the free reactants can fall together into the product with no barrier. ωB97X-D3(BJ) single points at 24 places on that approach, from +6 to -353 kJ/mol over those molecules in their lowest spins, show none over 4 kJ/mol, though one between two of them wouldn't show, and that functional and basis tend to bind more than ωB97M-V does."}], "lowest_complexes_found": [{"what": "the reactants' complex", "enthalpy_over_the_free_reactants_at_298_K_kJ_mol": {"ωB97M-V": -184.3, "PW6B95-D3(BJ)": -182.6, "PBE0-D3(BJ)": -179.2, "r²SCAN-D4": -178.3, "range": "6.0 kJ/mol, 3% of their mean size", "signs": "agree"}, "entropy_at_298_K_J_mol_K": -228.7, "parting": ["Si–N 1.87 Å, order 0.71"], "forming": ["Si–O 3.17 Å, order 0.06", "Si–N 1.88 Å, order 0.71"], "charge_on_the_first_reactants_atoms_e": 0.44}]}], "rates": {"no_saddle": "The methods enter only by the reaction's free energy, so their agreement says nothing of the rate's error.", "°C": [100, 200, 300, 400], "log10_rate_constant_cm3_per_molecule_and_s": {"hard spheres": [-9.6, -9.5, -9.5, -9.5]}, "ωB97M-V_log10_chance_per_collision": [0.0, 0.0, 0.0, 0.0], "ωB97M-V_limited_at_300_°C_by": "the reactants' meeting, so this is only a ceiling, and the need to line up can make the real rate far lower"}, "run_times": ["search over shapes, conformers and spins, with the learned potential OrbMol-v2, 2 runs (27 to 39 atoms): 131 to 315 s each on 16 vCPUs (AMD EPYC).", "ωB97X-D3(BJ) relaxations and vibrations, and single points in four functionals, in PySCF, 2 runs (12 to 27 atoms): 532 to 2,065 s each on 8 vCPUs (AMD EPYC).", "search over shapes, conformers and spins, with the learned potential OrbMol-v2 (12 atoms): 47 s on 4 vCPUs (AMD EPYC).", "ωB97X-D3(BJ) relaxations and vibrations, and single points in four functionals, in PySCF (39 atoms): 5,740 s on 32 vCPUs (AMD EPYC).", "search for a reaction's path, with the learned potential OrbMol-v2 (39 atoms): 1,327 s on 16 vCPUs (AMD EPYC).", "ωB97X-D3(BJ) single points along a path, in PySCF (39 atoms): 1,357 s on 32 vCPUs (AMD EPYC).", "ωB97X-D3(BJ) relaxation of a complex, its vibrations, and single points in four functionals, in PySCF (39 atoms): 7,529 s on 32 vCPUs (AMD EPYC)."]}